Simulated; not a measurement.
{"series": "The (111) films of NiSi2 (fluorite) with both faces ending in Si that, as cut, lies 0.78 Å above the next layer, of Ni, with H on the upper face", "what_changes": "the thickness", "about": "These values are gathered from the members' own records, and the series may have further members that aren't given here. A pair of members is compared in the methods that have both. The methods disagree on it if two put it in opposite orders, each by more than any stated margin, and it's otherwise too close to tell if one is within that margin. Signs are counted likewise. A percentage is null where the mean size is within the margin. Agreement between methods doesn't show that they're right.", "quantities": [{"quantity": "the ballistic conductance per area along [10-1], in 1/(fΩ m²)", "methods_and_checks": ["Plane-wave DFT in VASP, for perfect, free-standing cuts through the crystal, relaxed in r²SCAN, and scaled to each other method's lattice. The cover has one atom in each repeat of the bare film, or 8.0 per nm². It's perfectly ordered, so it changes the bands but scatters nothing. Its atoms lie 3.8 Å apart, in rows that are 3.3 Å apart and run at 60° to [10-1] and 30° to [1-21]. Sizes are nominal. The ballistic conductance counts the open channels at 300 K, and isn't a resistivity. It hasn't been checked against measurements."], "members": [{"member": "0.62 nm, of Ni2HSi4", "note": "It has moments in r²SCAN, unlike the bulk in these runs. r²SCAN tends to overestimate a metal's moments, so they may be too large or spurious. Of the bare film. Only r²SCAN's values are of a state with spin, as the other methods' final runs have none, which is part of their spread. Of the bare film. Of the bare film. In r²SCAN two starts ended in different states of the spins. ", "r²SCAN": 0.578, "PBEsol": 0.562, "RPBE": 0.549}, {"member": "1.24 nm, of Ni4HSi8", "r²SCAN": 0.452, "PBEsol": 0.506, "RPBE": 0.499}], "agreement": {"margin": 0.02, "all methods": {"on_each_member's_sign": {"agree": 2, "disagree": 0}, "on_each_pair's_order": {"agree": 1, "disagree": 0}}, "PBEsol against r²SCAN": {"on_each_member's_sign": {"agree": 2, "disagree": 0}, "on_each_pair's_order": {"agree": 1, "disagree": 0}, "mean_difference": 0.019, "mean_absolute_difference_as_percent_of_the_mean_size": 6.8, "mean_absolute_difference_in_changes_between_members_as_percent_of_their_mean_size": 55.6}, "RPBE against r²SCAN": {"on_each_member's_sign": {"agree": 2, "disagree": 0}, "on_each_pair's_order": {"agree": 1, "disagree": 0}, "mean_difference": 0.009, "mean_absolute_difference_as_percent_of_the_mean_size": 7.4, "mean_absolute_difference_in_changes_between_members_as_percent_of_their_mean_size": 60.3}}}, {"quantity": "the ballistic conductance per area along [1-21], in 1/(fΩ m²)", "methods_and_checks": ["Plane-wave DFT in VASP, for perfect, free-standing cuts through the crystal, relaxed in r²SCAN, and scaled to each other method's lattice. The cover has one atom in each repeat of the bare film, or 8.0 per nm². It's perfectly ordered, so it changes the bands but scatters nothing. Its atoms lie 3.8 Å apart, in rows that are 3.3 Å apart and run at 60° to [10-1] and 30° to [1-21]. Sizes are nominal. The ballistic conductance counts the open channels at 300 K, and isn't a resistivity. It hasn't been checked against measurements."], "members": [{"member": "0.62 nm, of Ni2HSi4", "note": "It has moments in r²SCAN, unlike the bulk in these runs. r²SCAN tends to overestimate a metal's moments, so they may be too large or spurious. Of the bare film. Only r²SCAN's values are of a state with spin, as the other methods' final runs have none, which is part of their spread. Of the bare film. Of the bare film. In r²SCAN two starts ended in different states of the spins. ", "r²SCAN": 0.583, "PBEsol": 0.559, "RPBE": 0.544}, {"member": "1.24 nm, of Ni4HSi8", "r²SCAN": 0.457, "PBEsol": 0.508, "RPBE": 0.501}], "agreement": {"margin": 0.02, "all methods": {"on_each_member's_sign": {"agree": 2, "disagree": 0}, "on_each_pair's_order": {"agree": 1, "disagree": 0}}, "PBEsol against r²SCAN": {"on_each_member's_sign": {"agree": 2, "disagree": 0}, "on_each_pair's_order": {"agree": 1, "disagree": 0}, "mean_difference": 0.0135, "mean_absolute_difference_as_percent_of_the_mean_size": 7.2, "mean_absolute_difference_in_changes_between_members_as_percent_of_their_mean_size": 59.5}, "RPBE against r²SCAN": {"on_each_member's_sign": {"agree": 2, "disagree": 0}, "on_each_pair's_order": {"agree": 1, "disagree": 0}, "mean_difference": 0.0025, "mean_absolute_difference_as_percent_of_the_mean_size": 8.0, "mean_absolute_difference_in_changes_between_members_as_percent_of_their_mean_size": 65.9}}}, {"quantity": "the adsorption energy over half a molecule, in eV", "methods_and_checks": ["Plane-wave DFT in VASP, for perfect, free-standing cuts through the crystal, relaxed in r²SCAN, and scaled to each other method's lattice. The cover has one atom in each repeat of the bare film, or 8.0 per nm². It's perfectly ordered, so it changes the bands but scatters nothing. Its atoms lie 3.8 Å apart, in rows that are 3.3 Å apart and run at 60° to [10-1] and 30° to [1-21]. Sizes are nominal. The ballistic conductance counts the open channels at 300 K, and isn't a resistivity. It hasn't been checked against measurements."], "members": [{"member": "0.62 nm, of Ni2HSi4", "note": "It has moments in r²SCAN, unlike the bulk in these runs. r²SCAN tends to overestimate a metal's moments, so they may be too large or spurious. Of the bare film. Only r²SCAN's values are of a state with spin, as the other methods' final runs have none, which is part of their spread. Of the bare film. Of the bare film. In r²SCAN two starts ended in different states of the spins. ", "r²SCAN": -0.22, "PBEsol": -0.18, "RPBE": -0.09}, {"member": "1.24 nm, of Ni4HSi8", "r²SCAN": -0.36, "PBEsol": -0.31, "RPBE": -0.2}], "agreement": {"margin": 0.03, "all methods": {"on_each_member's_sign": {"agree": 2, "disagree": 0}, "on_each_pair's_order": {"agree": 1, "disagree": 0}}, "PBEsol against r²SCAN": {"on_each_member's_sign": {"agree": 2, "disagree": 0}, "on_each_pair's_order": {"agree": 1, "disagree": 0}, "mean_difference": 0.045, "mean_absolute_difference_as_percent_of_the_mean_size": 15.5, "mean_absolute_difference_in_changes_between_members_as_percent_of_their_mean_size": 7.1}, "RPBE against r²SCAN": {"on_each_member's_sign": {"agree": 2, "disagree": 0}, "on_each_pair's_order": {"agree": 1, "disagree": 0}, "mean_difference": 0.145, "mean_absolute_difference_as_percent_of_the_mean_size": 50.0, "mean_absolute_difference_in_changes_between_members_as_percent_of_their_mean_size": 21.4}}}]}